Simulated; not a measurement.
{"property": "segregation of a dopant, solute or vacancy to a planar fault", "host": "W", "host_structure": "bcc", "fault": "top of the slip by 1/2[1 -1 1] on (1 1 0)", "guest": "Sc on a site of W", "series": ["Guests on sites of W at the top of the slip by 1/2[1 -1 1] on (1 1 0) in bcc W"], "definition": "A segregation energy is that of the cell with the guest at a site, less that with it at the reference, 10.2 Å from the fault's middle. A negative one means that the fault binds the guest. The crystal has slipped by 0.50 of the vector, where its energy is highest, so a negative one lowers the barrier to slip.", "method": "r²SCAN, with plane waves and PAW, in a fixed periodic cell of 120 sites, in which the faults lie 23 Å apart and the guest 9.0 Å from its images. The learned potential PET-MAD, which knows no charge, relaxed 15 starts, with the guest or its neighbours pushed off each site. r²SCAN relaxed every atom, from each ideal site, keeping each start's symmetry, with each atomic plane's centre held sideways. The plane waves faded out smoothly about a cutoff of 330 eV, with Gaussian smearing of 0.2 eV, and energies are taken to zero width. It was relaxed on 4×3×1 k-points, and its energy is on 7×6×2 (generalised). The DFT code's search for lower electronic states ran on each final structure, on the coarser mesh, and included magnetic ones. PBEsol and RPBE repeated the main sites as single points on r²SCAN's structures, at 330 and 330 eV. The structures were scaled by 0.995 for PBEsol and 1.009 for RPBE, which brings the pure host to that functional's own volume. There is no spin–orbit coupling, and no vibration or temperature. Neighbours are listed out to 3.35 Å, or to 1.22 times the nearest one's distance if that is more.", "known_errors": "These segregation energies haven't been checked against measurements. Wider or longer cells, or denser k-meshes, moved the energies of ten substitutional solutes in nonmagnetic elemental metals by 0.005 eV (5%) on average, and at most by 0.02. Larger cells weren't tried in compounds. A search with three times the starts and no symmetry changed one of 13 cases drawn at random, none of them an interstitial, by over 0.01 eV. That was Ni in TiN, by 0.06, which can leave its site in several directions. A metal's expansion is an estimate, corrected by the finer mesh's stress and a guessed stiffness, and can differ by 0.05 Å from its relaxed structure's.", "segregation_energy_on_the_site_nearest_the_fault's_middle_eV": {"r2SCAN": -0.32, "PBEsol": -0.193, "RPBE": -0.232}, "agreement": "The methods agree on the sign. They span 0.127, or 51% of their mean size.", "sites": [{"height_ang": -1.22, "segregation_energy_eV": {"r2SCAN": -0.32, "PBEsol": -0.193, "RPBE": -0.232}, "r2SCAN": {"without_the_guest": {"neighbours_ang": "6 W at 2.744, 2 W at 2.796, 4 W at 3.169", "bader_charge_e": 0.0}, "neighbours_ang": "3 W at 2.798, 1 W at 2.801, 2 W at 2.821, 1 W at 2.848, 1 W at 2.853, 1 W at 3.173, 1 W at 3.178, 2 W at 3.199", "move_off_the_site_ang": 0.06, "bader_charge_e": 1.4, "segregation_on_the_coarser_mesh_eV": -0.367}}, {"height_ang": -3.46, "segregation_energy_eV": {"r2SCAN": 0.098, "PBEsol": 0.135, "RPBE": 0.117}, "r2SCAN": {"without_the_guest": {"neighbours_ang": "2 W at 2.738, 6 W at 2.744, 2 W at 3.164, 4 W at 3.169", "bader_charge_e": 0.0}, "neighbours_ang": "5 W at 2.786, 1 W at 2.789, 2 W at 2.800, 4 W at 3.162, 2 W at 3.170", "move_off_the_site_ang": 0.0, "bader_charge_e": 1.39, "segregation_on_the_coarser_mesh_eV": 0.087}}, {"height_ang": -5.69, "segregation_energy_eV": {"r2SCAN": 0.057}, "r2SCAN": {"without_the_guest": {"neighbours_ang": "2 W at 2.738, 6 W at 2.744, 4 W at 3.166, 2 W at 3.169", "bader_charge_e": 0.0}, "neighbours_ang": "5 W at 2.784, 3 W at 2.789, 2 W at 3.158, 4 W at 3.167", "move_off_the_site_ang": 0.0, "bader_charge_e": 1.4, "segregation_on_the_coarser_mesh_eV": 0.054}}, {"height_ang": -7.93, "segregation_energy_eV": {"r2SCAN": 0.021}, "r2SCAN": {"without_the_guest": {"neighbours_ang": "8 W at 2.745, 6 W at 3.169", "bader_charge_e": 0.0}, "neighbours_ang": "7 W at 2.787, 1 W at 2.791, 4 W at 3.165, 2 W at 3.168", "move_off_the_site_ang": 0.0, "bader_charge_e": 1.4, "segregation_on_the_coarser_mesh_eV": 0.017}}, {"height_ang": -10.18, "role": "the reference", "stands_at_eV": 0.0, "r2SCAN": {"without_the_guest": {"neighbours_ang": "8 W at 2.744, 6 W at 3.169", "bader_charge_e": 0.0}, "neighbours_ang": "7 W at 2.787, 1 W at 2.790, 4 W at 3.165, 2 W at 3.169", "move_off_the_site_ang": 0.0, "bader_charge_e": 1.4}}], "change_in_the_fault's_energy_for_each_percent_of_those_sites_mJ_per_m2": {"about": "It's an estimate for dilute guests spread at random, with no segregation. One part sums the energies on the 6 atomic planes of W nearest the fault, and is uncertain by about 2.8, from the reference alone. The other is from the clean fault's energies in the DFT code under biaxial strains of ±2%, as each per cent changes the lattice by +0.05%, taken as alike along all axes.", "r2SCAN": -6.4, "its_parts": {"from_the_sites": -7.4, "from_the_lattice": 1.0}}, "relaxation_volume_at_the_reference_from_the_cell's_pressure_r2SCAN_ang3": 2.4, "clean_fault_r2SCAN": {"energy_mJ_per_m2": 1942, "expansion_along_the_normal_ang": 0.18, "volume_for_each_site_ang3": 16.04}, "perfect_crystal_r2SCAN": {"space_group": "Im-3m (229)", "unstrained_cell_to_which_the_indices_refer": {"a_ang": 3.169, "b_ang": 3.169, "c_ang": 3.169, "alpha": 90.0, "beta": 90.0, "gamma": 90.0}, "bulk_modulus_at_fixed_shape_and_sites_GPa": 319}, "structures_r2SCAN": {"about": "The atoms are those nearest the guest, in Å from it, with z along the fault's normal.", "cell_ang": [[7.318, -5.175, 0.0], [1.83, 10.35, 0.0], [0.457, -1.294, 22.59]], "at_a_height_of_-1.22_ang": ["Sc 0.000 0.000 0.000", "W 2.796 0.004 -0.025", "W 1.404 -0.005 2.421", "W -2.799 -0.012 -0.026", "W -1.409 -0.002 2.421", "W 0.918 1.308 -2.322", "W -0.920 -1.314 -2.322", "W -0.946 2.686 -0.072", "W 0.943 -2.692 -0.071", "W 1.821 2.597 -0.072", "W -1.824 -2.601 -0.072", "W -1.823 1.284 -2.293", "W 1.820 -1.289 -2.293", "W 0.468 2.566 2.364", "W -0.470 -2.574 2.365", "W -2.285 2.562 2.363", "W 2.284 -2.566 2.362", "W -3.661 2.585 -0.078", "W 3.659 1.291 -2.311", "W -3.661 -1.298 -2.312", "W -0.008 3.887 -2.315", "W 0.006 -3.892 -2.314", "W -0.001 -0.003 -4.546", "W 3.208 2.581 2.364", "W -3.210 -2.587 2.364", "W 4.141 -0.002 2.399", "W -0.460 1.294 4.630", "W 0.458 -1.300 4.631"], "at_the_reference": ["Sc 0.000 0.000 0.000", "W -0.932 2.624 0.000", "W 2.786 -0.005 -0.001", "W 0.930 -2.626 -0.001", "W 0.929 1.313 -2.275", "W 0.929 1.312 2.277", "W -2.788 0.002 -0.001", "W -0.931 -1.316 -2.276", "W -0.930 -1.315 2.278", "W -1.825 1.290 -2.238", "W 1.825 -1.292 -2.238", "W -1.827 1.290 2.242", "W 1.825 -1.292 2.243", "W 1.829 2.586 -0.001", "W -1.830 -2.588 -0.001", "W 3.659 -2.589 -0.001", "W -0.003 3.886 -2.242", "W 3.666 1.292 -2.243", "W 3.666 1.291 2.246", "W -0.003 3.886 2.246", "W -3.667 -1.294 -2.242", "W 0.003 -3.888 -2.243", "W 0.003 -3.888 2.246", "W -3.667 -1.294 2.246", "W 0.000 -0.001 -4.492", "W -0.001 -0.001 4.493"]}, "run_times": ["r²SCAN relaxation of the perfect crystal, in the DFT code (1 atoms): 11 s on 8 vCPUs (AMD EPYC).", "r²SCAN single points of the perfect crystal, in the DFT code (10 atoms): 65 s on 8 vCPUs (AMD EPYC).", "r²SCAN relaxations and single points along a slip, in the DFT code (10 atoms): 634 s on 16 vCPUs (AMD EPYC).", "a search of a guest's sites and forms on the learned potential PET-MAD (120 atoms): 38 s on 16 vCPUs (AMD EPYC).", "r²SCAN runs of the wide cell without a guest, in the DFT code, 2 runs (120 atoms): 272 to 864 s each on 16 vCPUs (AMD EPYC).", "r²SCAN relaxation and single point of a guest at one site, in the DFT code, 5 runs (120 atoms): 1,289 to 1,783 s each on 16 vCPUs (AMD EPYC).", "PBEsol search for the perfect crystal's volume, in the DFT code (1 atoms): 5 s on 8 vCPUs (AMD EPYC).", "PBEsol single points on r²SCAN's structures, in the DFT code, 3 runs (120 atoms): 723 to 833 s each on 16 vCPUs (AMD EPYC).", "RPBE search for the perfect crystal's volume, in the DFT code (1 atoms): 5 s on 8 vCPUs (AMD EPYC).", "RPBE single points on r²SCAN's structures, in the DFT code, 3 runs (120 atoms): 739 to 895 s each on 16 vCPUs (AMD EPYC)."]}